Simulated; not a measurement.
{"formula": "CaRuIrC2", "space_group": "I-4m2", "property": "Bader charges", "method": {"name": "r²SCAN, with Bader's analysis of the density", "program": "our DFT code", "known_error": "In our tests on over 100 crystals, our DFT code's and VASP's mean charges of an element differed by 0.01 e in the median, and by about 0.3 e at most, in perchlorates, where our DFT code's match a calculation with all the electrons."}, "notes": ["A Bader charge is not an oxidation state: in a salt it's usually smaller, and in an alloy it also counts how the atoms share the space.", "Our own script averages the atoms' charges, and gives any maximum of the density on a bond between two like atoms of a non-metal or metalloid to those atoms.", "Electrons between the atoms, as in an electride, count as an atom's unless the density has a maximum there.", "The values leave out spin–orbit coupling."], "values": {"mean_charges_e": {"Ca": 1.45, "Ru": 0.33, "Ir": 0.0, "C": -0.89}, "mean_basin_volumes_Å3": {"Ca": 13.6, "Ru": 15.1, "Ir": 17.2, "C": 12.6}}, "structure": {"cell": {"a": 3.753, "c": 10.117}, "sites": [["Ca", "2a", 0, 0, 0], ["Ru", "2c", 0, 0.5, 0.25], ["Ir", "2d", 0, 0.5, 0.75], ["C", "4e", 0, 0, 0.3386]], "relaxed_in": "r²SCAN", "starting_structure": "a guess, made by putting other elements into a structure that a learned potential had relaxed, and scaling its cell"}, "ground_state": {"method": "r²SCAN", "program": "our DFT code", "energy_above_hull_meV_per_atom": 369, "magnetic_order": "none"}, "run_times": {"this_property": ["Our DFT code, r²SCAN single point with Bader charges (5 atoms, 1,200 k-points): 17 s on 4 vCPUs (AMD EPYC)."]}}